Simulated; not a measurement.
{"material": "Cmcm Sr₂Ta₂O₇(010) on P-3m1 CaMg₂Bi₂(0001)", "family": "junctions of semiconductors and insulators", "design": {"substrate": "CaMg2Bi2", "film": "Sr2Ta2O7", "fit": 1}, "method": "One abrupt interface between two stoichiometric slabs in vacuum, at 0 K, with the film strained to the substrate. Indices are on the axes of each space group's standard setting. Each crystal was relaxed beforehand in r²SCAN+rVV10 in VASP. The learned potential PET-MAD ranked its faces and endings, and with D3 chose the arrangement, and but for magnetic metals and some other magnets set the film's thinning and inner displacements and each slab's far face, which DFT holds as they are. r²SCAN+rVV10 in our DFT code (PAW, 480 eV, dipole correction) relaxed up to 6 Å on each side of the interface, and the same atoms of each slab alone, for up to three pairs of endings. The values are those of the pair with the highest work of separation less the cost of its two cuts, which is the potential's less what the bare slabs gain in DFT. Band edges are those of the unstrained bulk crystals in HSE06, plus any spin–orbit shift, lined up by the atoms' potentials in each slab's middle, and followed to the interface along any field there. The spin–orbit shifts of CaMg₂Bi₂ are HSE06's own, on that build. They're how far the whole zone's edges move, against the mean potential, when the coupling is turned on. The spin–orbit shifts of Sr₂Ta₂O₇ are from r²SCAN in VASP.", "check_against_measurements": {"summary": "The valence offsets were compared with published measurements on 103 pairs, whatever face was measured, and the conduction offsets on 40, many of them derived from measured gaps. They were 0.91 and 0.93 eV off (root mean square). Half of the valence offsets were within 0.38 eV, but 19 missed by over 1 eV, and the worst by 3.9 eV. Sorted afterwards, those with a face that is said to be made neutral by a partly filled plane, or with a warning of a field, did no better than predicting no change, and those with a gap of over 6 eV were about 1.2 eV off. The work and the dipole are unchecked. About a fifth of the library was added after this comparison: most of its magnets, ordered alloys and semimetals, every crystal of over 24 atoms, and those with Pr, Nd or a noble gas.", "properties": {"valence offset": {"bar": "missed, with a mean error in a change of 0.92 eV, against a bar of 0.35 and 1.76 for predicting no change", "least_change_taken_as_resolved": "0.95 eV"}, "conduction offset": {"bar": "missed, with a mean error in a change of 0.70 eV, against a bar of 0.35 and 1.42 for predicting no change", "least_change_taken_as_resolved": "0.95 eV"}}}, "known_limit": "Our DFT code often warns that a k-mesh, which is shifted off Γ, lacks the crystal's symmetry. For 107 bulk crystals with that warning, the HSE06 gaps were within 0.1 eV of VASP's. Its effect on the slabs is untested.", "warnings": ["Nothing tests how far the two crystals would react in time, or whether this interface could be grown. Other faces, endings or oxygen contents can give very different values."], "caution": "Some of these results are doubtful; see the notes after them.", "substrate": {"formula": "CaMg2Bi2", "space_group": "P-3m1", "lattice_lengths_A": [4.734, 4.734, 7.651], "face": "(0001)", "cells_in_the_ending": 1, "outer_planes_before_relaxing": "Mg, Bi at 1.0 Å, Ca at 2.8 Å", "on_the_relaxed_bare_face": "each element's outermost atom lies at a depth of 0.0 Å for Mg, 0.6 Å for Bi and 2.6 Å for Ca", "hse06_gap_eV": 0.5, "r2scan_rvv10_gap_without_spin_orbit_coupling_eV": 1.05, "spin_orbit_coupling_included": true, "bare_ionisation_energy_eV": 3.22, "bare_electron_affinity_eV": 2.72}, "film": {"formula": "Sr2Ta2O7", "space_group": "Cmcm", "lattice_lengths_A": [3.955, 27.185, 5.689], "face": "(010)", "cells_in_the_ending": 1, "outer_planes_before_relaxing": "SrO₂, TaO at 1.6 Å", "on_the_relaxed_bare_face": "each element's outermost atom lies at a depth of 0.0 Å for O, 0.5 Å for Sr and 1.2 Å for Ta", "note": "The lattice lengths are the unstrained crystal's, and the bare levels the strained film's.", "hse06_gap_eV": 4.36, "r2scan_rvv10_gap_without_spin_orbit_coupling_eV": 3.43, "spin_orbit_coupling_included": true, "bare_ionisation_energy_eV": 7.58, "bare_electron_affinity_eV": 3.22}, "fit": "4 cells of Sr₂Ta₂O₇(010) on 5 of CaMg₂Bi₂(0001), with [100] along [1-100], in 97.0 Å² and 251 atoms; the film is strained by +4.0% and +3.7% in the plane and −2.5% along its normal", "values": {"valence_offset_eV": null, "conduction_offset_eV": null, "work_of_separation_J_per_m2": 0.97, "shortest_distance_across_A": 2.02, "interface_dipole_eV": null, "alignment": null}, "standard_errors": {"valence_offset_eV": null, "conduction_offset_eV": null, "interface_dipole_eV": null}, "definitions": {"valence_offset_eV": "The film's valence edge less the substrate's.", "conduction_offset_eV": "The film's conduction edge less the substrate's.", "work_of_separation_J_per_m2": "The energy to part the interface into two relaxed slabs, with the film still strained.", "shortest_distance_across_A": "The shortest distance between an atom of the substrate and one of the film.", "interface_dipole_eV": "How far joining raises the film's levels against the substrate's, from where a common vacuum level puts them.", "standard_errors": "Rough allowances for tied endings, a field in a slab, charge in r²SCAN's bands or a semimetal's gap on the k-mesh. They aren't statistical, and leave out the method's own error."}, "search": ["the learned potential PET-MAD, with D3's dispersion, relaxed 32 placings, and has a work of separation of 1.09 J/m² for this one", "CaMg₂Bi₂ ends, before relaxing and in one cell of its face, in Mg, Bi at 1.0 Å, Ca at 2.8 Å", "Sr₂Ta₂O₇ ends, before relaxing and in one cell of its face, in SrO₂, TaO at 1.6 Å"], "other_endings": [], "bonding": "shortest distance across 2.02 Å (O–Mg, the film's atom first); contacts within 1.17 times their covalent radii and 0.7 Å of both atoms' shortest: O–Mg 6.2 per nm² at 2.02–2.22 Å, Sr–Bi 4.1 per nm² at 3.48–3.52 Å", "structure": {"cell_A": [[0.0, 8.2, 0.0], [-11.835, -4.1, 0.0], [0.0, 0.0, 60.48]], "symbols": "Mg Bi Ca Bi Mg Mg Bi Ca Bi Mg Mg Bi Ca Bi Mg Mg Bi Ca Bi Mg Mg Bi Ca Bi Mg Mg Bi Ca Bi Mg Mg Bi Ca Bi Mg Mg Bi Ca Bi Mg Mg Bi Ca Bi Mg Mg Bi Ca Bi Mg Mg Bi Ca Bi Mg Mg Bi Ca Bi Mg Mg Bi Ca Bi Mg Mg Bi Ca Bi Mg Mg Bi Ca Bi Mg Sr O O Ta O O O Ta Sr O O O O Sr Ta O O O Ta O O Sr Sr O O Ta O O O Ta Sr O O O O Sr Ta O O O Ta O O Sr Sr O O Ta O O O Ta Sr O O O O Sr Ta O O O Ta O O Sr Sr O O Ta O O O Ta Sr O O O O Sr Ta O O O Ta O O Sr Sr O O Ta O O O Ta Sr O O O O Sr Ta O O O Ta O O Sr Sr O O Ta O O O Ta Sr O O O O Sr Ta O O O Ta O O Sr Sr O O Ta O O O Ta Sr O O O O Sr Ta O O O Ta O O Sr Sr O O Ta O O O Ta Sr O O O O Sr Ta O O O Ta O O Sr", "substrate_atoms": 75, "positions_from_the_learned_potential_A": [[-7.1, 1.37, 6.83], [-9.47, 2.74, 7.45], [-9.46, 0.0, 9.42], [-7.1, 1.37, 11.28], [-9.47, 2.73, 12.27], [-7.1, 1.37, 14.24], [-9.47, 2.73, 15.23], [-9.47, -0.0, 17.08], [-7.1, 1.37, 18.93], [-9.47, 2.73, 19.92], [-7.1, 1.37, 21.89], [-9.46, 2.74, 22.85], [-9.41, -0.03, 24.7], [-7.29, 1.4, 26.65], [-9.88, 2.86, 27.43], [-2.37, 1.37, 6.83], [-4.73, 2.74, 7.45], [-4.73, 0.0, 9.42], [-2.37, 1.37, 11.28], [-4.73, 2.73, 12.27], [-2.37, 1.37, 14.24], [-4.73, 2.73, 15.23], [-4.73, -0.0, 17.08], [-2.37, 1.37, 18.93], [-4.73, 2.73, 19.92], [-2.37, 1.37, 21.89], [-4.76, 2.73, 22.87], [-4.74, 0.02, 24.85], [-2.31, 1.43, 26.57], [-4.82, 2.73, 27.49], [-4.74, 5.47, 6.83], [-7.1, -1.36, 7.45], [-7.1, 4.1, 9.42], [-4.73, 5.47, 11.28], [-7.1, -1.37, 12.27], [-4.73, 5.47, 14.24], [-7.1, -1.37, 15.23], [-7.1, 4.1, 17.08], [-4.73, 5.47, 18.93], [-7.1, -1.37, 19.92], [-4.73, 5.47, 21.89], [-7.08, -1.37, 22.87], [-7.1, 4.12, 24.85], [-4.57, 5.5, 26.65], [-7.04, -1.37, 27.49], [-9.47, -2.73, 6.83], [-11.83, -1.36, 7.45], [-11.83, 4.1, 9.42], [-9.47, -2.73, 11.28], [-11.84, -1.37, 12.27], [-9.47, -2.73, 14.24], [-11.84, -1.37, 15.23], [0.0, 0.0, 17.08], [-9.47, -2.73, 18.93], [-11.84, -1.37, 19.92], [-9.47, -2.73, 21.89], [-0.0, 2.74, 22.84], [-0.0, 0.05, 24.68], [-9.55, -2.67, 26.57], [-0.01, 2.96, 27.8], [-0.0, 5.47, 6.83], [-2.37, 6.84, 7.45], [-2.36, 4.1, 9.42], [-11.84, 1.37, 11.28], [-2.37, 6.83, 12.27], [-11.84, 1.37, 14.24], [-2.37, 6.83, 15.23], [-2.37, 4.1, 17.08], [-11.84, 1.37, 18.93], [-2.37, 6.83, 19.92], [-11.84, 1.37, 21.89], [-2.38, 6.84, 22.86], [-2.43, 4.07, 24.7], [-0.01, 5.36, 26.22], [-1.98, 6.95, 27.43], [-5.95, 3.03, 53.18], [-7.43, 0.97, 53.65], [-10.39, 0.97, 53.65], [-8.91, 0.98, 52.58], [-8.91, 3.03, 52.24], [-7.43, 0.98, 50.88], [-10.39, 0.98, 50.89], [-5.95, 0.97, 49.68], [-8.9, 3.02, 49.67], [-5.96, 3.03, 49.49], [-7.44, 0.98, 48.22], [-10.39, 0.97, 48.22], [-8.91, -1.07, 46.95], [-5.95, -1.07, 46.79], [-8.91, 0.98, 46.75], [-7.42, 0.99, 45.56], [-4.49, 0.96, 45.56], [-5.95, -1.07, 44.23], [-5.95, 0.98, 43.96], [-7.33, 0.96, 42.71], [-4.57, 1.0, 42.71], [-8.91, -1.07, 42.63], [-5.95, 0.98, 40.55], [-7.53, 3.05, 40.47], [-10.29, 3.01, 40.47], [-8.91, 3.03, 39.22], [-8.91, 0.98, 38.95], [-7.45, -1.09, 37.62], [-10.37, -1.05, 37.62], [-5.95, 3.03, 36.43], [-8.91, 0.98, 36.39], [-5.96, 0.98, 36.23], [-7.44, 3.03, 34.96], [-10.39, 3.02, 34.96], [-8.92, 0.97, 33.61], [-5.94, 1.03, 33.59], [-8.91, 3.08, 33.53], [-7.34, 3.1, 32.38], [-4.44, 2.93, 32.27], [-6.19, 0.97, 30.99], [-6.0, 3.12, 30.74], [-7.3, -1.22, 29.5], [-4.38, -0.87, 29.72], [-8.66, 0.95, 29.93], [-0.03, 3.03, 53.18], [-1.51, 0.97, 53.65], [-4.47, 0.97, 53.65], [-2.99, 0.98, 52.58], [-2.99, 3.03, 52.24], [-1.51, 0.98, 50.88], [-4.47, 0.98, 50.89], [-0.03, 0.97, 49.68], [-2.98, 3.02, 49.67], [-0.04, 3.03, 49.49], [-1.52, 0.98, 48.22], [-4.48, 0.97, 48.22], [-3.0, 7.13, 46.95], [-0.04, 7.13, 46.79], [-2.99, 0.98, 46.75], [-1.5, 0.99, 45.56], [-10.41, -3.14, 45.56], [-0.04, 7.13, 44.23], [-0.04, 0.98, 43.96], [-1.41, 0.96, 42.71], [-10.49, -3.1, 42.71], [-2.99, 7.13, 42.63], [-0.03, 0.98, 40.55], [-1.61, 3.05, 40.47], [-4.38, 3.01, 40.47], [-3.0, 3.03, 39.22], [-2.99, 0.98, 38.95], [-1.53, 7.11, 37.62], [-4.46, -1.05, 37.62], [-0.04, 3.03, 36.43], [-3.0, 0.98, 36.39], [-0.04, 0.98, 36.23], [-1.52, 3.03, 34.96], [-4.48, 3.02, 34.96], [-2.98, 0.97, 33.7], [-0.03, 1.0, 33.54], [-3.0, 3.04, 33.54], [-1.49, 2.94, 32.28], [-10.42, -1.16, 32.28], [-0.03, 0.92, 30.81], [-0.03, 3.21, 30.79], [-1.48, 7.0, 29.44], [-10.4, 2.91, 29.44], [-2.8, 1.08, 30.0], [-5.95, -1.07, 53.18], [-7.43, 5.07, 53.65], [-10.39, -3.13, 53.65], [-8.91, 5.08, 52.58], [-8.91, -1.07, 52.24], [-7.43, 5.07, 50.88], [-10.39, -3.12, 50.89], [-5.95, 5.07, 49.68], [-8.9, -1.08, 49.67], [-5.96, -1.07, 49.49], [-7.44, 5.08, 48.22], [-10.39, -3.13, 48.22], [-8.91, 3.03, 46.95], [-5.95, 3.03, 46.79], [-8.91, 5.08, 46.75], [-7.42, 5.09, 45.56], [-4.49, 5.06, 45.56], [-5.95, 3.03, 44.23], [-5.95, 5.08, 43.96], [-7.33, 5.06, 42.71], [-4.57, 5.1, 42.71], [-8.91, 3.03, 42.63], [-5.95, 5.08, 40.55], [-7.53, -1.05, 40.47], [-10.29, -1.09, 40.47], [-8.91, -1.07, 39.22], [-8.91, 5.08, 38.95], [-7.45, 3.01, 37.62], [-10.37, 3.05, 37.62], [-5.95, -1.07, 36.43], [-8.91, 5.08, 36.39], [-5.96, 5.08, 36.23], [-7.44, -1.07, 34.96], [-10.39, -1.08, 34.96], [-8.93, 5.07, 33.7], [-5.96, 5.13, 33.59], [-8.9, -1.05, 33.54], [-7.48, -1.18, 32.26], [-4.57, -1.0, 32.39], [-5.7, 5.07, 30.98], [-5.87, -0.97, 30.74], [-7.5, 3.23, 29.71], [-4.58, 2.87, 29.5], [-9.06, -3.02, 30.0], [-0.03, 7.13, 53.18], [-1.51, 5.07, 53.65], [-4.47, 5.07, 53.65], [-2.99, 5.08, 52.58], [-2.99, 7.13, 52.24], [-1.51, 5.07, 50.88], [-4.47, 5.08, 50.89], [-0.03, 5.07, 49.68], [-2.98, 7.12, 49.67], [-0.04, 7.13, 49.49], [-1.52, 5.08, 48.22], [-4.48, 5.07, 48.22], [-3.0, 3.03, 46.95], [-0.04, 3.03, 46.79], [-2.99, 5.08, 46.75], [-1.5, 5.09, 45.56], [-10.41, 0.96, 45.56], [-0.04, 3.03, 44.23], [-0.04, 5.08, 43.96], [-1.41, 5.06, 42.71], [-10.49, 1.0, 42.71], [-2.99, 3.03, 42.63], [-0.03, 5.08, 40.55], [-1.61, 7.15, 40.47], [-4.38, -1.09, 40.47], [-3.0, 7.13, 39.22], [-2.99, 5.08, 38.95], [-1.53, 3.01, 37.62], [-4.46, 3.05, 37.62], [-0.04, 7.13, 36.43], [-3.0, 5.08, 36.39], [-0.04, 5.08, 36.23], [-1.52, 7.13, 34.96], [-4.48, -1.08, 34.96], [-2.99, 5.07, 33.61], [-0.04, 5.15, 33.64], [-2.99, -1.03, 33.53], [-1.55, 7.2, 32.23], [-10.37, 3.09, 32.24], [-0.03, 5.12, 31.1], [-0.02, 7.17, 30.62], [-1.39, 3.18, 29.52], [-10.49, -0.92, 29.52], [-3.21, 5.05, 29.92]], "relaxed_positions_A": [[-7.1, 1.37, 6.83], [-9.47, 2.74, 7.45], [-9.46, 0.0, 9.42], [-7.1, 1.37, 11.28], [-9.47, 2.73, 12.27], [-7.1, 1.37, 14.24], [-9.47, 2.73, 15.23], [-9.47, 0.0, 17.08], [-7.1, 1.37, 18.93], [-9.47, 2.73, 19.92], [-7.1, 1.37, 21.89], [-9.46, 2.74, 22.87], [-9.43, -0.01, 24.7], [-7.27, 1.41, 26.69], [-9.85, 2.91, 27.46], [-2.37, 1.37, 6.83], [-4.73, 2.74, 7.45], [-4.73, 0.0, 9.42], [-2.37, 1.37, 11.28], [-4.73, 2.73, 12.27], [-2.37, 1.37, 14.24], [-4.73, 2.73, 15.23], [-4.73, 0.0, 17.08], [-2.37, 1.37, 18.93], [-4.73, 2.73, 19.92], [-2.37, 1.37, 21.89], [-4.75, 2.73, 22.88], [-4.74, 0.01, 24.82], [-2.35, 1.44, 26.61], [-4.85, 2.74, 27.53], [-4.74, 5.47, 6.83], [-7.1, -1.36, 7.45], [-7.1, 4.1, 9.42], [-4.73, 5.47, 11.28], [-7.1, -1.37, 12.27], [-4.73, 5.47, 14.24], [-7.1, -1.37, 15.23], [-7.1, 4.1, 17.08], [-4.73, 5.47, 18.93], [-7.1, -1.37, 19.92], [-4.73, 5.47, 21.89], [-7.09, -1.37, 22.88], [-7.1, 4.11, 24.82], [-4.57, 5.51, 26.7], [-7.01, -1.36, 27.52], [-9.47, -2.73, 6.83], [-11.83, -1.36, 7.45], [-11.83, 4.1, 9.42], [-9.47, -2.73, 11.28], [-11.84, -1.37, 12.27], [-9.47, -2.73, 14.24], [-11.84, -1.37, 15.23], [0.0, 0.0, 17.08], [-9.47, -2.73, 18.93], [-11.84, -1.37, 19.92], [-9.47, -2.73, 21.89], [-0.0, 2.74, 22.85], [-0.01, 0.05, 24.7], [-9.49, -2.65, 26.6], [-0.02, 2.94, 27.84], [-0.0, 5.47, 6.83], [-2.37, 6.84, 7.45], [-2.36, 4.1, 9.42], [-11.84, 1.37, 11.28], [-2.37, 6.83, 12.27], [-11.84, 1.37, 14.24], [-2.37, 6.83, 15.23], [-2.37, 4.1, 17.08], [-11.84, 1.37, 18.93], [-2.37, 6.83, 19.92], [-11.84, 1.37, 21.89], [-2.38, 6.84, 22.87], [-2.41, 4.09, 24.71], [0.0, 5.38, 26.34], [-2.01, 6.98, 27.46], [-5.94, 3.03, 53.22], [-7.42, 0.97, 53.7], [-10.38, 0.97, 53.7], [-8.9, 0.97, 52.63], [-8.9, 3.03, 52.29], [-7.42, 0.97, 50.93], [-10.38, 0.98, 50.93], [-5.94, 0.97, 49.73], [-8.89, 3.02, 49.72], [-5.95, 3.03, 49.54], [-7.43, 0.98, 48.27], [-10.38, 0.97, 48.27], [-8.9, -1.07, 47.0], [-5.95, -1.07, 46.84], [-8.9, 0.98, 46.8], [-7.41, 0.99, 45.61], [-4.48, 0.96, 45.61], [-5.95, -1.07, 44.28], [-5.95, 0.98, 44.01], [-7.32, 0.96, 42.76], [-4.56, 1.0, 42.76], [-8.9, -1.07, 42.67], [-5.94, 0.98, 40.6], [-7.52, 3.05, 40.51], [-10.28, 3.01, 40.51], [-8.9, 3.03, 39.27], [-8.9, 0.98, 38.99], [-7.44, -1.09, 37.67], [-10.37, -1.05, 37.67], [-5.95, 3.03, 36.48], [-8.9, 0.98, 36.43], [-5.95, 0.98, 36.28], [-7.43, 3.03, 35.01], [-10.38, 3.02, 35.01], [-8.9, 0.97, 33.65], [-5.95, 1.02, 33.6], [-8.9, 3.08, 33.56], [-7.33, 3.1, 32.43], [-4.44, 2.93, 32.32], [-6.18, 0.97, 31.03], [-6.01, 3.11, 30.77], [-7.29, -1.23, 29.52], [-4.39, -0.88, 29.76], [-8.69, 0.94, 29.86], [-0.02, 3.03, 53.22], [-1.5, 0.97, 53.7], [-4.46, 0.97, 53.7], [-2.98, 0.97, 52.63], [-2.98, 3.03, 52.29], [-1.51, 0.97, 50.93], [-4.46, 0.98, 50.93], [-0.02, 0.97, 49.73], [-2.97, 3.02, 49.72], [-0.03, 3.03, 49.54], [-1.51, 0.98, 48.27], [-4.47, 0.97, 48.27], [-2.99, 7.13, 47.0], [-0.03, 7.13, 46.84], [-2.99, 0.98, 46.8], [-1.49, 0.99, 45.61], [-10.4, -3.14, 45.61], [-0.03, 7.13, 44.28], [-0.03, 0.98, 44.01], [-1.41, 0.96, 42.76], [-10.48, -3.1, 42.76], [-2.99, 7.13, 42.67], [-0.03, 0.98, 40.6], [-1.61, 3.05, 40.51], [-4.37, 3.01, 40.51], [-2.99, 3.03, 39.27], [-2.99, 0.98, 38.99], [-1.52, 7.11, 37.67], [-4.45, -1.05, 37.67], [-0.03, 3.03, 36.48], [-2.99, 0.98, 36.43], [-0.03, 0.98, 36.28], [-1.51, 3.03, 35.01], [-4.47, 3.02, 35.01], [-2.97, 0.97, 33.73], [-0.03, 0.99, 33.55], [-2.99, 3.03, 33.57], [-1.48, 2.96, 32.34], [-10.41, -1.15, 32.34], [-0.04, 0.93, 30.88], [-0.03, 3.2, 30.82], [-1.48, 7.03, 29.48], [-10.41, 2.94, 29.48], [-2.82, 1.07, 30.03], [-5.94, -1.07, 53.22], [-7.42, 5.07, 53.7], [-10.38, -3.13, 53.7], [-8.9, 5.07, 52.63], [-8.9, -1.07, 52.29], [-7.42, 5.07, 50.93], [-10.38, -3.12, 50.93], [-5.94, 5.07, 49.73], [-8.89, -1.08, 49.72], [-5.95, -1.07, 49.54], [-7.43, 5.08, 48.27], [-10.38, -3.13, 48.27], [-8.9, 3.03, 47.0], [-5.95, 3.03, 46.84], [-8.9, 5.08, 46.8], [-7.41, 5.09, 45.61], [-4.48, 5.06, 45.61], [-5.95, 3.03, 44.28], [-5.95, 5.08, 44.01], [-7.32, 5.06, 42.76], [-4.56, 5.1, 42.76], [-8.9, 3.03, 42.67], [-5.94, 5.08, 40.6], [-7.52, -1.05, 40.51], [-10.28, -1.09, 40.51], [-8.9, -1.07, 39.27], [-8.9, 5.08, 38.99], [-7.44, 3.01, 37.67], [-10.37, 3.05, 37.67], [-5.95, -1.07, 36.48], [-8.9, 5.08, 36.43], [-5.95, 5.08, 36.28], [-7.43, -1.07, 35.01], [-10.38, -1.08, 35.01], [-8.92, 5.07, 33.74], [-5.94, 5.12, 33.6], [-8.9, -1.05, 33.57], [-7.45, -1.18, 32.32], [-4.56, -1.0, 32.43], [-5.71, 5.07, 31.02], [-5.88, -0.99, 30.77], [-7.51, 3.22, 29.75], [-4.6, 2.87, 29.53], [-9.06, -3.02, 30.04], [-0.02, 7.13, 53.22], [-1.5, 5.07, 53.7], [-4.46, 5.07, 53.7], [-2.98, 5.07, 52.63], [-2.98, 7.13, 52.29], [-1.51, 5.07, 50.93], [-4.46, 5.08, 50.93], [-0.02, 5.07, 49.73], [-2.97, 7.12, 49.72], [-0.03, 7.13, 49.54], [-1.51, 5.08, 48.27], [-4.47, 5.07, 48.27], [-2.99, 3.03, 47.0], [-0.03, 3.03, 46.84], [-2.99, 5.08, 46.8], [-1.49, 5.09, 45.61], [-10.4, 0.96, 45.61], [-0.03, 3.03, 44.28], [-0.03, 5.08, 44.01], [-1.41, 5.06, 42.76], [-10.48, 1.0, 42.76], [-2.99, 3.03, 42.67], [-0.03, 5.08, 40.6], [-1.61, 7.15, 40.51], [-4.37, -1.09, 40.51], [-2.99, 7.13, 39.27], [-2.99, 5.08, 38.99], [-1.52, 3.01, 37.67], [-4.45, 3.05, 37.67], [-0.03, 7.13, 36.48], [-2.99, 5.08, 36.43], [-0.03, 5.08, 36.28], [-1.51, 7.13, 35.01], [-4.47, -1.08, 35.01], [-2.99, 5.07, 33.65], [-0.03, 5.15, 33.65], [-2.99, -1.04, 33.56], [-1.52, 7.18, 32.3], [-10.37, 3.09, 32.3], [-0.02, 5.13, 31.12], [-0.02, 7.17, 30.65], [-1.4, 3.17, 29.57], [-10.5, -0.95, 29.56], [-3.21, 5.05, 29.91]], "largest_force_eV_per_A": 0.058}, "notes_on_the_results": {"warnings": ["In the slab of Sr₂Ta₂O₇, the elements' potentials have shifted from the bulk's by amounts that differ by 0.36 eV, and their mean places its edges.", "The comparison with measurements had no search of the whole zone, and took every spin–orbit shift from r²SCAN, so it doesn't test how the edges of CaMg₂Bi₂ are found here."], "why_null": "Values of valence_offset_eV, conduction_offset_eV, interface_dipole_eV and alignment that aren't known to be sound are left out."}, "run_times": ["structure search with the learned potential PET-MAD and D3 (251 atoms): 590 s on 16 vCPUs (Intel Xeon).", "r²SCAN+rVV10 potentials and edges of a bulk crystal in our DFT code, 2 runs (5 to 22 atoms): 5 to 7 s each on 16 vCPUs (AMD EPYC).", "HSE06 band edges of a bulk crystal in our DFT code (5 atoms): 15 s on 16 vCPUs (AMD EPYC).", "HSE06 band edges of a bulk crystal in our DFT code (22 atoms): 16 s on 60 vCPUs (Intel Xeon).", "r²SCAN+rVV10 relaxation of a slab in our DFT code, 3 runs (75 to 251 atoms): 105 to 2,326 s each on 16 vCPUs (Intel Xeon).", "r²SCAN+rVV10 single point of a slab in our DFT code (251 atoms): 491 s on 60 vCPUs (Intel Xeon).", "r²SCAN+rVV10 single point of a slab in our DFT code, 2 runs (75 to 176 atoms): 110 to 262 s each on 16 vCPUs (Intel Xeon).", "HSE06 band edges of CaMg₂Bi₂, at listed points and over the zone, in our DFT code (5 atoms): 13 s on 16 vCPUs (AMD EPYC).", "HSE06 band edges of CaMg₂Bi₂ over the zone, without and with spin–orbit coupling, each started from r²SCAN, in our DFT code (5 atoms): 109 s on 16 vCPUs (Intel Xeon).", "HSE06 band edges of Sr₂Ta₂O₇, at listed points and over the zone, in our DFT code (22 atoms): 18 s on 16 vCPUs (AMD EPYC)."]}